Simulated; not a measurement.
{"series": "Ir clusters on α-cristobalite SiO₂(101) with 4.9 Cl per nm²", "what_changes": "the number of atoms", "about": "These values are gathered from the members' own records, and the series may have further members that aren't given here. A pair of members is compared in the methods that have both. The methods disagree on it if two put it in opposite orders, each by more than any stated margin, and it's otherwise too close to tell if one is within that margin. Signs are counted likewise. A percentage is null where the mean size is within the margin. Agreement between methods doesn't show that they're right.", "quantities": [{"quantity": "binding of the last atom, against a lone adatom, in eV", "methods_and_checks": ["Slab DFT in our DFT code, on the lowest flat and heaped clusters that a search with learned potentials and DFT found. Each semilocal method relaxed those, and any hybrid's or VASP's values are single points. A positive binding is a gain. One that breaks or much stretches a bond of the slab counts as reacted, and is used only where no other was found, or where most clusters react. A cluster is heaped if an atom sits on top of others, or stands over 1.2 Å above one and clearly further from the slab, so an upright one counts. Any other is called flat, and can be tilted, puckered or even three-dimensional. Either may be a saddle. This method missed our own marks against measurements. In r²SCAN+rVV10, dimers' binding on metals had a median error of 47% (0.09 eV; always guessing the measured median gives 34%), too strong in 6 of 14, with the right sign in 10 of 11 changes over 0.1 eV. Lone atoms' binding, nearly all on metals, had a median error of 26% (0.53 eV; always guessing the measured median gives 15%), too strong in 21 of 26, with the right sign in 48 of 62 changes over 0.1 eV. Whether the flat cluster of six is the lower gave the observed wetting in 50 of 59 pairs, and wrongly said 'wets' in 9 and 'does not wet' in 0, while guessing that metals alone are wetted gets 50. No nitride, silica or passivated face was among these. The search can miss a form's lowest cluster, and the slab, its mesh or a sheet's cell can be too small. A search of twice the effort from another seed, on 25 random pairs whose surface mostly stays intact, ended over 0.1 eV lower for 8 of 129 structures and as much higher for 1 (by at most 1.2 eV, or 11% of that one's binding against free atoms). It found 6 forms that the first hadn't, and missed 3. With a denser mesh (and a metal one layer thicker) or a wider sheet, the binding per atom of 12 clusters of four against free atoms moved by at most 0.09 eV (2%). Heaped less flat moved by at most 0.11 eV (10% of its mean size), but for one case whose new search missed the lowest heap, by 2.0 eV."], "members": [{"member": "2 atoms", "note": "A reacted structure lies 2.7 eV lower in r²SCAN+rVV10. Its own record lists doubts.", "r²SCAN+rVV10": 2.26, "HSE06+D3(BJ)": 1.69}, {"member": "3 atoms", "note": "A reacted structure lies 3.4 eV lower in r²SCAN+rVV10. Its own record lists doubts.", "r²SCAN+rVV10": 2.83}, {"member": "4 atoms", "note": "A reacted structure lies 4.2 eV lower in r²SCAN+rVV10. Its own record lists doubts.", "r²SCAN+rVV10": 3.42, "rev-vdW-DF2": 3.83}, {"member": "5 atoms", "note": "A reacted structure lies 3.3 eV lower in r²SCAN+rVV10. Its own record lists doubts.", "r²SCAN+rVV10": 4.12, "PBEsol": 4.43}, {"member": "6 atoms", "note": "A reacted structure lies 3.4 eV lower in r²SCAN+rVV10. Its own record lists doubts.", "r²SCAN+rVV10": 2.88, "PBEsol": 2.77}], "agreement": {"margin": 0.05, "all methods": {"on_each_member's_sign": {"agree": 4, "disagree": 0}, "on_each_pair's_order": {"agree": 1, "disagree": 0}}, "PBEsol against r²SCAN+rVV10": {"on_each_member's_sign": {"agree": 2, "disagree": 0}, "on_each_pair's_order": {"agree": 1, "disagree": 0}, "mean_difference": 0.1, "mean_absolute_difference_as_percent_of_the_mean_size": 6.0, "mean_absolute_difference_in_changes_between_members_as_percent_of_their_mean_size": 33.9}}}, {"quantity": "energy per atom over the bulk metal, in eV", "methods_and_checks": ["Slab DFT in our DFT code, on the lowest flat and heaped clusters that a search with learned potentials and DFT found. Each semilocal method relaxed those, and any hybrid's or VASP's values are single points. A positive binding is a gain. One that breaks or much stretches a bond of the slab counts as reacted, and is used only where no other was found, or where most clusters react. A cluster is heaped if an atom sits on top of others, or stands over 1.2 Å above one and clearly further from the slab, so an upright one counts. Any other is called flat, and can be tilted, puckered or even three-dimensional. Either may be a saddle. This method missed our own marks against measurements. In r²SCAN+rVV10, dimers' binding on metals had a median error of 47% (0.09 eV; always guessing the measured median gives 34%), too strong in 6 of 14, with the right sign in 10 of 11 changes over 0.1 eV. Lone atoms' binding, nearly all on metals, had a median error of 26% (0.53 eV; always guessing the measured median gives 15%), too strong in 21 of 26, with the right sign in 48 of 62 changes over 0.1 eV. Whether the flat cluster of six is the lower gave the observed wetting in 50 of 59 pairs, and wrongly said 'wets' in 9 and 'does not wet' in 0, while guessing that metals alone are wetted gets 50. No nitride, silica or passivated face was among these. The search can miss a form's lowest cluster, and the slab, its mesh or a sheet's cell can be too small. A search of twice the effort from another seed, on 25 random pairs whose surface mostly stays intact, ended over 0.1 eV lower for 8 of 129 structures and as much higher for 1 (by at most 1.2 eV, or 11% of that one's binding against free atoms). It found 6 forms that the first hadn't, and missed 3. With a denser mesh (and a metal one layer thicker) or a wider sheet, the binding per atom of 12 clusters of four against free atoms moved by at most 0.09 eV (2%). Heaped less flat moved by at most 0.11 eV (10% of its mean size), but for one case whose new search missed the lowest heap, by 2.0 eV."], "members": [{"member": "2 atoms", "note": "A reacted structure lies 2.7 eV lower in r²SCAN+rVV10. Its own record lists doubts.", "r²SCAN+rVV10": 4.85}, {"member": "3 atoms", "note": "A reacted structure lies 3.4 eV lower in r²SCAN+rVV10. Its own record lists doubts.", "r²SCAN+rVV10": 4.28, "rev-vdW-DF2": 4.18}, {"member": "4 atoms", "note": "A reacted structure lies 4.2 eV lower in r²SCAN+rVV10. Its own record lists doubts.", "r²SCAN+rVV10": 3.85, "PBEsol": 3.91, "rev-vdW-DF2": 3.66}, {"member": "5 atoms", "note": "A reacted structure lies 3.3 eV lower in r²SCAN+rVV10. Its own record lists doubts.", "r²SCAN+rVV10": 3.45, "PBEsol": 3.45}, {"member": "6 atoms", "note": "A reacted structure lies 3.4 eV lower in r²SCAN+rVV10. Its own record lists doubts.", "r²SCAN+rVV10": 3.39, "PBEsol": 3.43, "rev-vdW-DF2": 3.25}], "agreement": {"margin": 0.04, "all methods": {"on_each_member's_sign": {"agree": 4, "disagree": 0}, "on_each_pair's_order": {"agree": 4, "disagree": 0, "too_close_to_tell": 1}}, "rev-vdW-DF2 against r²SCAN+rVV10": {"on_each_member's_sign": {"agree": 3, "disagree": 0}, "on_each_pair's_order": {"agree": 3, "disagree": 0}, "mean_difference": -0.143, "mean_absolute_difference_as_percent_of_the_mean_size": 3.7, "mean_absolute_difference_in_changes_between_members_as_percent_of_their_mean_size": 10.1}, "PBEsol against r²SCAN+rVV10": {"on_each_member's_sign": {"agree": 3, "disagree": 0}, "on_each_pair's_order": {"agree": 2, "disagree": 0, "too_close_to_tell": 1}, "mean_difference": 0.0333, "mean_absolute_difference_as_percent_of_the_mean_size": 0.9, "mean_absolute_difference_in_changes_between_members_as_percent_of_their_mean_size": 13.0}}}]}